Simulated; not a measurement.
{"formula": "V11Ga", "space_group": "Immm", "property": "Bader charges", "method": {"name": "r²SCAN, with Bader's analysis of the density", "program": "our DFT code", "known_error": "In our tests on over 100 crystals, our DFT code's and VASP's mean charges of an element differed by 0.01 e in the median, and by about 0.3 e at most, in perchlorates, where our DFT code's match a calculation with all the electrons."}, "notes": ["Sites are numbered by element in the order of the structure's list, and are given only where an element's atoms differ by 0.05 e or more.", "A Bader charge is not an oxidation state: in a salt it's usually smaller, and in an alloy it also counts how the atoms share the space.", "Our own script averages the atoms' charges, and gives any maximum of the density on a bond between two like atoms of a non-metal or metalloid to those atoms.", "Electrons between the atoms, as in an electride, count as an atom's unless the density has a maximum there.", "The remaining notes are on the crystal's structure and ground state.", "r²SCAN can give a metal moments that are too large, or that the real one lacks, and can choose the wrong order."], "structure": {"cell": {"a": 4.248, "b": 6.02, "c": 12.741}, "sites": [["V", "2a", 0, 0, 0], ["V", "4h", 0, 0.2672, 0.5], ["V", "4i", 0, 0, 0.3367], ["V", "4j", 0.5, 0, 0.1682], ["V", "8l", 0, 0.2434, 0.172], ["Ga", "2d", 0.5, 0, 0.5]], "relaxed_in": "r²SCAN", "starting_structure": "a guess, made by putting other elements into another crystal's structure, and relaxing or resizing it with learned potentials"}, "values": {"mean_charges_e": {"V": 0.1, "Ga": -1.06}, "charges_of_unlike_sites_e": {"V1": 0.07, "V2": 0.11, "V3": 0.09, "V4": 0.07, "V5": 0.12}, "mean_basin_volumes_Å3": {"V": 13.2, "Ga": 17.9}}, "ground_state": {"method": "r²SCAN", "program": "our DFT code", "energy_above_hull_meV_per_atom": 13, "magnetic_order": "antiferromagnetic"}, "run_times": {"this_property": ["Our DFT code, r²SCAN single point with Bader charges (12 atoms, 540 k-points, spin-polarised): 84 s on 16 vCPUs (AMD EPYC)."]}}